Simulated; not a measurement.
{"formula": "WTcIr2", "space_group": "Cmcm", "property": "Bader charges", "method": {"name": "r²SCAN, with Bader's analysis of the density", "program": "our DFT code", "known_error": "In our tests on over 100 crystals, our DFT code's and VASP's mean charges of an element differed by 0.01 e in the median, and by about 0.3 e at most, in perchlorates, where our DFT code's match a calculation with all the electrons."}, "notes": ["A Bader charge is not an oxidation state: in a salt it's usually smaller, and in an alloy it also counts how the atoms share the space.", "Our own script averages the atoms' charges, and gives any maximum of the density on a bond between two like atoms of a non-metal or metalloid to those atoms.", "Electrons between the atoms, as in an electride, count as an atom's unless the density has a maximum there.", "The values leave out spin–orbit coupling."], "caution": "The crystal's structure or ground state is in some doubt; see the notes after the results.", "structure": {"cell": {"a": 5.476, "b": 9.612, "c": 4.392}, "sites": [["W", "4c", 0, 0.1674, 0.25], ["Tc", "4c", 0, 0.6661, 0.25], ["Ir", "8g", 0.2483, 0.4146, 0.25]], "relaxed_in": "r²SCAN", "starting_structure": "a guess, made by putting other elements into another crystal's structure, and relaxing or resizing it with learned potentials"}, "values": {"mean_charges_e": {"W": 1.1, "Tc": 0.35, "Ir": -0.73}, "mean_basin_volumes_Å3": {"W": 12.6, "Tc": 13.0, "Ir": 16.1}}, "ground_state": {"method": "r²SCAN", "program": "our DFT code", "energy_above_hull_meV_per_atom": 0, "magnetic_order": "none"}, "notes_on_the_results": {"notes": ["The remaining notes are on the crystal's structure and ground state.", "Learned potentials relaxed some other structures of this formula and put them higher, and DFT didn't calculate them, so one may still be lower."]}, "run_times": {"this_property": ["Our DFT code, r²SCAN single point with Bader charges (8 atoms, 768 k-points): 59 s on 4 vCPUs (Intel Xeon)."]}}